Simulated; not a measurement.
{"formula": "RaCmCl5", "space_group": "C2/c", "property": "orbital make-up of the electronic states", "method": {"name": "r²SCAN+rVV10, with Löwdin's projections of the states", "program": "our DFT code", "known_error": "In our tests on 61 crystals, our DFT code and VASP agreed within 0.05 eV on a centre and 1 point on a share nine times in ten, but another choice of orbitals often changes a share by 10 to 60% of itself, and typically moves a centre by 0.1 eV, or by 0.3 for an early metal's d and 0.7 for a metal's p."}, "notes": ["Our DFT code projects the states on free atoms' orbitals, made orthogonal by Löwdin's method, and our own script averages over energy, so counts and shares are approximate.", "A shell's centre is the mean energy of the middle 80% of its filled states, over all its element's atoms, and its marks are the means around their 10% and 90% points. Its count includes its share of the bonds, so a formally empty shell has one too.", "Energies are from the valence-band top, and states are counted down to −12 eV, or −17 for Cm 6d and Cl 3p. A shell may have gaps between its marks, so its centre is a mean and needn't be a level. Weight in a distant band can pull a mark far out, and the centre too.", "In reality the 5f states of Cm are much changed by spin–orbit coupling and by correlation, which are left out, so their figures are only a rough guide.", "The shares of the highest filled and the lowest empty state are means over any states that are degenerate with them. Those within 0.3 eV can differ, since a flatter band nearby can outweigh that state.", "The rest of the states lies in shells that aren't named, such as most elements' outer s, or in no orbital, as between the atoms. Most metals' empty p shells aren't projected on, so their neighbours' counts and shares take in part of that weight.", "The empty d shell of Ra is projected on for the shares, and not for the counts.", "The d shells of Ra and Cm are wide enough to take in part of the neighbours' states, so their weight in the filled states can be too high.", "The remaining notes are on the crystal's structure and ground state.", "Nearly all the compounds of Cm and Ra from which the hull is built are copies of like elements' compounds, so a missing competing phase is likelier than usual.", "The gap of a halide in r²SCAN+rVV10 is typically 25 to 35% too narrow, by our tests.", "With spin–orbit coupling a gap in r²SCAN+rVV10 is usually too narrow, so it needn't be nearer the real one than the gap without.", "r²SCAN+rVV10 can choose the wrong magnetic order, or give one to a crystal that really has none."], "caution": "The crystal's structure or ground state is in some doubt; see the notes after the results.", "structure": {"cell": {"a": 5.585, "b": 19.519, "c": 6.916, "beta": 92.65}, "sites": [["Ra", "4e", 0, 0.1714, 0.25], ["Cm", "4e", 0, 0.4229, 0.25], ["Cl", "4e", 0, 0.8721, 0.25], ["Cl", "8f", 0.0084, 0.3119, 0.9969], ["Cl", "8f", 0.2453, 0.4688, 0.5953]], "relaxed_in": "r²SCAN+rVV10", "starting_structure": "a guess, made by putting other elements into another crystal's structure, with its cell estimated from like compounds, by learned potentials and a fit to DFT's volumes"}, "values": {"filled_shells": {"Cm 6d": {"electrons_per_atom": 1.7, "centre_eV": null, "lower_mark_eV": null, "upper_mark_eV": -1.3}, "Cm 5f": {"electrons_per_atom": 7.1, "centre_eV": -1.62, "lower_mark_eV": -2.4, "upper_mark_eV": -0.9}, "Cl 3p": {"electrons_per_atom": 5.5, "centre_eV": -1.81, "lower_mark_eV": -3.1, "upper_mark_eV": -0.7}}, "shares_within_0.3_eV_of_the_valence_band_top_percent": {"Cl 3p": 86, "Cm 5f": 12, "Cm 6d": 1, "the rest": 1}, "shares_within_0.3_eV_of_the_conduction_band_bottom_percent": {"Cm 5f": 96, "Cl 3p": 1, "Cm 6d": 1, "the rest": 1}, "shares_of_the_highest_filled_state_percent": {"Cl 3p": 88, "Cm 5f": 11, "the rest": 1}, "shares_of_the_lowest_empty_state_percent": {"Cm 5f": 98, "the rest": 2}, "other_spins_edge_below_the_valence_band_top_eV": 0.21, "other_spins_edge_above_the_conduction_band_bottom_eV": 0.84, "top_and_bottom_have_opposite_spins": true}, "ground_state": {"method": "r²SCAN+rVV10", "program": "our DFT code", "energy_above_hull_meV_per_atom": 0, "magnetic_order": "ferromagnetic", "kind_of_order_is_decided_in_this_method": false}, "notes_on_the_results": {"notes": ["Part of Cm 6d lies far down, among the s bands, which pull its lower mark down to −14.0 eV, and can pull its centre too, which comes out at −4.69 eV, so neither is given as a value.", "The remaining notes are on the crystal's structure and ground state.", "The magnetic order is undecided, since the lowest states are too close to rank with confidence.", "The gap depends on the order: in r²SCAN+rVV10 and on the same k-points, another state, with opposed spins and no net moment, has a gap that is 0.11 eV wider."]}, "run_times": {"this_property": ["Our DFT code, r²SCAN+rVV10 single point with density of states, 2 runs (14 atoms, 100 k-points, 968-point k-mesh for the density of states, spin-polarised): 3.3 min each on 16 vCPUs (Intel Xeon).", "Of these, the runs added for the analysis of the shells (methods run: r²SCAN+rVV10) used 53 vCPU-minutes.", "Of these, the runs added for the analysis of the band edges (methods run: r²SCAN+rVV10) used 53 vCPU-minutes.", "A calculation may also rest on runs that weren't added for it."]}}